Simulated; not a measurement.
{"material": "Fd-3m MgCu₂(111) on Fm-3m GeTe(111)", "family": "metals on semiconductors and insulators", "design": {"substrate": "GeTe Fm-3m", "film": "MgCu2", "fit": 1}, "method": "One abrupt interface between two stoichiometric slabs in vacuum, at 0 K, with the film strained to the substrate. Indices are on the axes of each space group's standard setting. Each crystal was relaxed beforehand in r²SCAN+rVV10 in VASP. The learned potential PET-MAD ranked its faces and endings, and with D3 chose the arrangement, and but for magnetic metals and some other magnets set the film's thinning and inner displacements and each slab's far face, which DFT holds as they are. r²SCAN+rVV10 in our DFT code (PAW, 480 eV, dipole correction) relaxed up to 6 Å on each side of the interface, and the same atoms of each slab alone, for up to three pairs of endings. The values are those of the pair with the highest work of separation less the cost of its two cuts, which is the potential's less what the bare slabs gain in DFT. Band edges are those of the unstrained bulk crystals in HSE06, plus any spin–orbit shift from r²SCAN in VASP, lined up by the atoms' potentials in each slab's middle, and followed to the interface along any field there.", "check_against_measurements": {"summary": "The barriers were compared with published measurements on 249 pairs, whatever face was measured and with a pair's two barriers related by its measured gap, and were 0.45 eV off for electrons and 0.53 for holes (root mean square), with the largest misses on wide gaps. Their differences between two substrates under one metal beat predicting none, though for electrons only narrowly without the gaps of over 5 eV, but those between two metals on one substrate didn't: they were 0.44 eV off against 0.38, though 70% of those measured at 0.2 eV or more had the right sign. The works were compared with those of 62 pairs, mostly from liquid drops on ceramics or glass and then raised by 28% (the median by which the solid metals' calculated surface energies exceed their liquids' measured surface tensions), and were 0.76 J/m² too high on average, most of all on nitrides, SiC and diamond, and their differences were worse than predicting none (1.04 against 0.54 J/m²). The dipole is unchecked. Where two metals' barriers were calculated to differ by 0.65 eV or more, the measured difference was typically a third of that, so a ranking of metals is the calculation's, and may not hold in real contacts. The 25 electron barriers that were calculated at 0.6 eV or less, with 1.5 eV or more for holes, were 0.5 eV too low on average. About a fifth of the library was added after this comparison: most of its magnets, ordered alloys and semimetals, every crystal of over 24 atoms, and those with Pr, Nd or a noble gas. Eleven electron barriers with those metals, seven of them Cr's, were then 0.77 eV off, or 0.43 without Cr on BN, which was 2.2 eV too low. Three more were stopped unfinished.", "properties": {"electron barrier": {"bar": "missed, with an error in a change of substrate of 0.63 eV, against a bar of 0.40 and 1.31 for predicting no change", "least_change_taken_as_resolved": "0.65 eV"}, "hole barrier": {"bar": "missed, with an error in a change of substrate of 0.80 eV, against a bar of 0.40 and 1.71 for predicting no change", "least_change_taken_as_resolved": "0.8 eV"}}, "failed": {"a barrier's change between two metals on one substrate": "an error of 0.44 eV, against a bar of 0.40 and 0.38 for predicting no change", "work of separation": "an error in a change of 1.04 J/m², against a bar of 0.45 and 0.54 for predicting no change"}}, "known_limit": "Against measurements of liquid metals on crystals with a gap, this method's works of separation did worse than predicting no change. They are those of ideal, clean faces, and can be many times the measured ones, above all on diamond, SiC and nitrides. Our DFT code often warns that a k-mesh, which is shifted off Γ, lacks the crystal's symmetry. For 107 bulk crystals with that warning, the HSE06 gaps were within 0.1 eV of VASP's. Its effect on the slabs is untested.", "warnings": ["Spin–orbit coupling may close or invert GeTe's gap, which these edges don't allow for, so they may be out by a few tenths of an eV.", "Nothing tests how far the two crystals would react in time, or whether this interface could be grown. Other faces, endings or oxygen contents can give very different values."], "caution": "Some of these results are doubtful; see the notes after them.", "substrate": {"formula": "GeTe", "space_group": "Fm-3m", "lattice_lengths_A": [5.945, 5.945, 5.945], "face": "(111)", "cells_in_the_ending": 2, "outer_planes_before_relaxing": "Ge, Te₂ at 1.7 Å", "on_the_relaxed_bare_face": "each element's outermost atom lies at a depth of 0.0 Å for Ge and 1.3 Å for Te", "hse06_gap_eV": 0.28, "r2scan_rvv10_gap_without_spin_orbit_coupling_eV": 0.12, "spin_orbit_coupling_included": true, "bare_ionisation_energy_eV": 4.43, "bare_electron_affinity_eV": 4.15}, "film": {"formula": "MgCu2", "space_group": "Fd-3m", "lattice_lengths_A": [6.94, 6.94, 6.94], "face": "(111)", "cells_in_the_ending": 1, "outer_planes_before_relaxing": "Cu₃, Mg at 1.5 Å, Cu at 2.0 Å, Mg at 2.5 Å", "on_the_relaxed_bare_face": "each element's outermost atom lies at a depth of 0.0 Å for Cu and 1.3 Å for Mg", "note": "The lattice lengths are the unstrained crystal's, and the bare levels the strained film's.", "bare_work_function_eV": 4.52}, "fit": "3 cells of MgCu₂(111) on 4 of GeTe(111), with [11-2] along [01-1], in 61.2 Å² and 110 atoms; the film is strained by −1.1% and −1.1% in the plane and +0.9% along its normal", "values": {"electron_barrier_eV": 0.37, "hole_barrier_eV": -0.09, "work_of_separation_J_per_m2": 1.52, "shortest_distance_across_A": 2.47, "interface_dipole_eV": -0.0}, "standard_errors": {"electron_barrier_eV": 0.2, "hole_barrier_eV": 0.2, "interface_dipole_eV": 0.2}, "definitions": {"electron_barrier_eV": "The substrate's conduction edge less the Fermi level.", "hole_barrier_eV": "The Fermi level less the substrate's valence edge.", "work_of_separation_J_per_m2": "The energy to part the interface into two relaxed slabs, with the film still strained.", "shortest_distance_across_A": "The shortest distance between an atom of the substrate and one of the film.", "interface_dipole_eV": "How far joining raises the film's levels against the substrate's, from where a common vacuum level puts them.", "standard_errors": "Rough allowances for tied endings, a field in a slab, charge in r²SCAN's bands or a semimetal's gap on the k-mesh. They aren't statistical, and leave out the method's own error."}, "search": ["the learned potential PET-MAD, with D3's dispersion, relaxed 30 placings of 3 pairs of endings, and has a work of separation of 1.73 J/m² for this one", "GeTe(111) is made neutral by a partly filled outer plane, and ends, before relaxing and in 2 cells of its face, in Ge, Te₂ at 1.7 Å", "MgCu₂ ends, before relaxing and in one cell of its face, in Cu₃, Mg at 1.5 Å, Cu at 2.0 Å, Mg at 2.5 Å"], "other_endings": ["in the same DFT with MgCu₂ ending in Mg, Cu₃ at 1.5 Å, which ranks 0.13 J/m² behind: electron barrier 0.38 eV, hole barrier −0.10 eV, dipole −1.32 eV and work of separation 1.46 J/m², with a bare work function of 3.21 eV for MgCu₂ and Cu–Ge nearest across (its joined cell's furthest atom, of Ge, moved 2.28 Å; less sure, for charge in r²SCAN's own bands, a negative barrier, a rearranged joined cell and the start of a reaction or of mixing)", "in the same DFT with MgCu₂ ending in Mg, Cu at 0.5 Å, Mg at 1.0 Å, Cu₃ at 2.5 Å, which ranks 0.33 J/m² behind: electron barrier −0.02 eV, hole barrier 0.30 eV, dipole −0.12 eV and work of separation 1.18 J/m², with a bare work function of 4.01 eV for MgCu₂ and Cu–Ge nearest across (its joined cell's furthest atom, of Te, moved 1.14 Å; less sure, for charge in r²SCAN's own bands and a negative barrier)"], "bonding": "shortest distance across 2.47 Å (Cu–Ge, the film's atom first); contacts within 1.17 times their covalent radii and 0.7 Å of both atoms' shortest: Cu–Ge 19.6 per nm² at 2.47–2.92 Å, Mg–Ge 3.3 per nm² at 2.57–2.66 Å, Cu–Te 11.4 per nm² at 2.70–3.01 Å", "structure": {"cell_A": [[4.204, 7.281, 0.0], [-8.407, 0.0, 0.0], [0.0, 0.0, 50.4]], "symbols": "Ge Te Te Ge Ge Te Te Ge Ge Te Te Ge Ge Te Te Ge Ge Te Te Ge Ge Te Te Ge Ge Te Te Ge Ge Te Te Ge Ge Te Te Ge Ge Te Te Ge Ge Te Te Ge Ge Te Te Ge Ge Te Te Ge Ge Te Te Ge Mg Cu Mg Cu Cu Cu Mg Cu Mg Cu Cu Cu Mg Cu Mg Cu Cu Cu Mg Cu Mg Cu Cu Cu Mg Cu Mg Cu Cu Cu Mg Cu Mg Cu Cu Cu Mg Cu Mg Cu Cu Cu Mg Cu Mg Cu Cu Cu Mg Cu Mg Cu Cu Cu", "substrate_atoms": 56, "positions_from_the_learned_potential_A": [[-2.09, 6.06, 7.61], [-4.19, 4.82, 8.98], [-2.1, 1.15, 9.0], [0.01, 0.04, 10.53], [-2.1, 3.71, 11.05], [-2.1, 6.01, 12.6], [-4.2, 2.41, 12.52], [-2.1, 1.21, 14.28], [-0.0, 4.85, 14.28], [-4.2, 7.28, 16.0], [-2.1, 3.64, 16.0], [-4.2, 2.43, 17.71], [-2.1, 6.07, 17.71], [-2.1, 1.21, 19.43], [-0.0, 4.85, 19.43], [-2.1, 3.64, 21.15], [4.2, 7.28, 21.15], [-4.2, 2.43, 22.86], [-2.1, 6.07, 22.86], [-4.2, 4.85, 24.58], [-2.1, 1.21, 24.58], [-2.04, 3.66, 26.25], [-4.21, 7.26, 26.19], [-2.29, 6.29, 28.15], [-4.32, 2.43, 28.13], [-4.21, 5.02, 29.75], [-1.95, 1.02, 29.76], [-3.05, 2.87, 31.36], [2.12, 6.06, 7.61], [0.01, 4.82, 8.98], [-6.3, 1.15, 9.0], [-4.2, 0.04, 10.53], [2.11, 3.71, 11.05], [2.1, 6.01, 12.6], [0.0, 2.41, 12.52], [-6.31, 1.21, 14.28], [-4.2, 4.85, 14.28], [0.0, 7.28, 16.0], [-6.31, 3.64, 16.0], [0.0, 2.43, 17.71], [2.1, 6.07, 17.71], [-6.31, 1.21, 19.43], [-4.2, 4.85, 19.43], [2.1, 3.64, 21.15], [-0.0, 7.28, 21.15], [0.0, 2.43, 22.86], [2.1, 6.07, 22.86], [0.0, 4.85, 24.58], [-6.31, 1.21, 24.58], [-6.25, 3.62, 26.29], [-4.16, 0.04, 26.26], [1.96, 5.98, 27.88], [-0.01, 2.32, 28.06], [-0.15, 4.83, 29.34], [-6.31, 1.31, 29.9], [1.17, 5.08, 31.53], [-7.22, 0.29, 42.79], [-1.61, 5.15, 42.35], [-4.42, 5.15, 41.82], [-0.21, 5.15, 40.34], [-2.31, 3.94, 40.34], [-2.31, 6.36, 40.34], [-4.41, 5.15, 38.82], [-7.21, 0.3, 38.34], [-1.61, 5.15, 37.85], [2.6, 5.15, 36.36], [-3.71, 6.37, 36.34], [-3.72, 3.94, 36.35], [-1.66, 5.18, 34.85], [-4.42, 5.17, 34.34], [-7.22, 0.29, 33.61], [-3.01, 5.16, 32.35], [-0.88, 6.32, 32.42], [3.29, 6.34, 32.24], [1.19, 5.15, 42.79], [-5.81, 2.72, 42.35], [-0.21, 2.72, 41.82], [-4.42, 2.72, 40.34], [-6.52, 1.51, 40.34], [1.89, 3.93, 40.34], [-0.21, 2.72, 38.82], [1.19, 5.15, 38.34], [-5.81, 2.72, 37.85], [-1.6, 2.72, 36.33], [0.48, 3.92, 36.35], [0.49, 1.5, 36.33], [-5.84, 2.67, 34.84], [-0.19, 2.67, 34.3], [1.18, 5.14, 34.11], [1.2, 2.68, 32.27], [-5.16, 3.92, 32.39], [-0.95, 3.92, 32.33], [-3.01, 2.72, 42.79], [-1.61, 0.3, 42.35], [-4.42, 0.29, 41.82], [-0.21, 0.29, 40.34], [1.89, 6.36, 40.34], [-2.31, 1.51, 40.34], [-4.41, 0.29, 38.82], [-3.01, 2.72, 38.34], [-1.61, 0.3, 37.85], [-5.82, 0.29, 36.33], [-3.72, 1.51, 36.36], [0.48, 6.37, 36.35], [-1.56, 0.29, 34.83], [-4.4, 0.33, 34.33], [-3.02, 2.7, 34.01], [-2.99, 0.22, 32.32], [-0.95, 1.49, 32.31], [-5.04, 1.52, 32.28]], "relaxed_positions_A": [[-2.09, 6.06, 7.61], [-4.19, 4.82, 8.98], [-2.1, 1.15, 9.0], [0.01, 0.04, 10.53], [-2.1, 3.71, 11.05], [-2.1, 6.01, 12.6], [-4.2, 2.41, 12.52], [-2.1, 1.21, 14.28], [0.0, 4.85, 14.28], [-4.2, 7.28, 16.0], [-2.1, 3.64, 16.0], [-4.2, 2.43, 17.71], [-2.1, 6.07, 17.71], [-2.1, 1.21, 19.43], [0.0, 4.85, 19.43], [-2.1, 3.64, 21.15], [4.2, 7.28, 21.15], [-4.2, 2.43, 22.86], [-2.1, 6.07, 22.86], [-4.2, 4.85, 24.58], [-2.1, 1.21, 24.58], [-2.06, 3.64, 26.27], [-4.23, 7.26, 26.2], [-2.28, 6.33, 28.15], [-4.33, 2.43, 28.12], [-4.22, 5.03, 29.8], [-1.91, 0.96, 29.88], [-3.06, 2.88, 31.33], [2.12, 6.06, 7.61], [0.01, 4.82, 8.98], [-6.3, 1.15, 9.0], [-4.2, 0.04, 10.53], [2.11, 3.71, 11.05], [2.1, 6.01, 12.6], [0.0, 2.41, 12.52], [-6.31, 1.21, 14.28], [-4.2, 4.85, 14.28], [0.0, 7.28, 16.0], [-6.31, 3.64, 16.0], [0.0, 2.43, 17.71], [2.1, 6.07, 17.71], [-6.31, 1.21, 19.43], [-4.2, 4.85, 19.43], [2.1, 3.64, 21.15], [0.0, 7.28, 21.15], [0.0, 2.43, 22.86], [2.1, 6.07, 22.86], [0.0, 4.85, 24.58], [-6.31, 1.21, 24.58], [-6.26, 3.59, 26.33], [-4.21, 0.04, 26.29], [1.96, 5.98, 27.86], [0.03, 2.34, 28.05], [-0.17, 4.82, 29.34], [-6.3, 1.31, 29.88], [1.15, 5.01, 31.54], [-7.23, 0.32, 42.85], [-1.63, 5.17, 42.4], [-4.43, 5.17, 41.88], [-0.23, 5.17, 40.4], [-2.33, 3.96, 40.4], [-2.33, 6.39, 40.4], [-4.43, 5.17, 38.88], [-7.23, 0.32, 38.39], [-1.62, 5.17, 37.91], [2.59, 5.17, 36.4], [-3.72, 6.39, 36.39], [-3.74, 3.96, 36.38], [-1.67, 5.19, 34.89], [-4.42, 5.19, 34.36], [-7.2, 0.28, 33.63], [-2.99, 5.14, 32.39], [-0.87, 6.27, 32.45], [3.33, 6.31, 32.2], [1.17, 5.17, 42.85], [-5.83, 2.75, 42.4], [-0.23, 2.74, 41.88], [-4.43, 2.74, 40.4], [-6.53, 1.53, 40.4], [1.88, 3.96, 40.4], [-0.22, 2.74, 38.88], [1.18, 5.17, 38.39], [-5.83, 2.75, 37.91], [-1.62, 2.74, 36.37], [0.47, 3.95, 36.37], [0.48, 1.52, 36.38], [-5.84, 2.68, 34.88], [-0.19, 2.66, 34.33], [1.18, 5.15, 34.1], [1.21, 2.66, 32.31], [-5.16, 3.9, 32.43], [-0.97, 3.87, 32.33], [-3.03, 2.75, 42.85], [-1.63, 0.32, 42.4], [-4.43, 0.32, 41.88], [-0.23, 0.32, 40.4], [1.87, 6.39, 40.4], [-2.33, 1.53, 40.4], [-4.43, 0.32, 38.88], [-3.03, 2.75, 38.39], [-1.62, 0.32, 37.91], [-5.83, 0.31, 36.37], [-3.73, 1.53, 36.39], [0.48, 6.4, 36.38], [-1.56, 0.3, 34.87], [-4.41, 0.34, 34.35], [-3.02, 2.7, 33.99], [-2.97, 0.14, 32.33], [-0.94, 1.45, 32.36], [-5.02, 1.48, 32.26]], "largest_force_eV_per_A": 0.034}, "notes_on_the_results": {"warnings": ["GeTe's bare levels, and so the dipole, are those of its partly filled plane, and may be far from a real surface's. So may the line-up, where the crystals hardly bond.", "The Fermi level has reached r²SCAN's own valence band, whose carriers hold it back, so the barriers are less sure. The edges are read just behind the relaxed atoms.", "A negative barrier's size isn't reliable, since the edges were corrected after the charge had settled, and the k-mesh misses the band's extremum. It means that there is little or no barrier, and that the other is about the gap.", "The joined cell has rearranged, moving an atom of Ge in GeTe by 1.7 Å, and another search could end elsewhere."]}, "run_times": ["structure search with the learned potential PET-MAD and D3 (110 atoms): 215 s on 16 vCPUs (AMD EPYC).", "r²SCAN+rVV10 potentials and edges of a bulk crystal in our DFT code (2 atoms): 3 s on 16 vCPUs (AMD EPYC).", "HSE06 band edges of a bulk crystal in our DFT code (2 atoms): 5 s on 16 vCPUs (AMD EPYC).", "r²SCAN+rVV10 relaxation of a slab in our DFT code, 7 runs (54 to 110 atoms): 32 to 242 s each on 16 vCPUs (AMD EPYC, Intel Xeon).", "r²SCAN+rVV10 single point of a slab in our DFT code, 3 runs (110 atoms): 290 to 365 s each on 60 vCPUs (Intel Xeon).", "r²SCAN+rVV10 single point of a slab in our DFT code, 4 runs (54 to 56 atoms): 80 to 113 s each on 16 vCPUs (AMD EPYC)."]}